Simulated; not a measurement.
{"formula": "NH4FrF2", "space_group": "Pnma", "property": "orbital make-up of the electronic states", "method": {"name": "r²SCAN, with Löwdin's projections of the states", "program": "our DFT code", "known_error": "In our tests on 61 crystals, our DFT code and VASP agreed within 0.05 eV on a centre and 1 point on a share nine times in ten, but another choice of orbitals often changes a share by 10 to 60% of itself, and typically moves a centre by 0.1 eV, or by 0.3 for an early metal's d and 0.7 for a metal's p."}, "notes": ["Our DFT code projects the states on free atoms' orbitals, made orthogonal by Löwdin's method, and our own script averages over energy, so counts and shares are approximate.", "A shell's centre is the mean energy of the middle 80% of its filled states, over all its element's atoms, and its marks are the means around their 10% and 90% points. Its count includes its share of the bonds, so a formally empty shell has one too.", "What a shell has below the lowest energy that is counted, as in the 2s bands of N, O and F, is left out, so its count can be short.", "Energies are from the valence-band top, and states are counted down to −12 eV. A shell may have gaps between its marks, so its centre is a mean and needn't be a level. Weight in a distant band can pull a mark far out, and the centre too.", "The shares of the highest filled and the lowest empty state are means over any states that are degenerate with them. Those within 0.3 eV can differ, since a flatter band nearby can outweigh that state.", "The values leave out spin–orbit coupling.", "The remaining notes are on the crystal's structure and ground state.", "Nearly all the compounds of Fr from which the hull is built are copies of like elements' compounds, so a missing competing phase is likelier than usual.", "The gap in r²SCAN is typically 20 to 30% too narrow, by our tests.", "With spin–orbit coupling a gap in r²SCAN is usually too narrow, so it needn't be nearer the real one than the gap without."], "caution": "Some of these results are doubtful; see the notes after them.", "values": {"filled_shells": {"N 2p": {"electrons_per_atom": 4.3, "centre_eV": -5.32, "lower_mark_eV": -6.0, "upper_mark_eV": -1.5}, "H 1s": {"electrons_per_atom": 0.4, "centre_eV": -5.64, "lower_mark_eV": -6.1, "upper_mark_eV": -4.9}, "F 2p": {"electrons_per_atom": 5.8, "centre_eV": -0.5, "lower_mark_eV": -1.9, "upper_mark_eV": -0.2}}, "shares_within_0.3_eV_of_the_valence_band_top_percent": {"F 2p": 87, "N 2p": 7, "the rest": 6}, "shares_within_0.3_eV_of_the_conduction_band_bottom_percent": {"H 1s": 7, "F 2p": 1, "the rest": 92}, "shares_of_the_highest_filled_state_percent": {"F 2p": 85, "N 2p": 7, "the rest": 8}, "shares_of_the_lowest_empty_state_percent": {"H 1s": 7, "the rest": 93}}, "structure": {"cell": {"a": 7.297, "b": 4.224, "c": 13.788}, "sites": [["Fr", "4c", 0.1156, 0.25, 0.1422], ["N", "4c", 0.3534, 0.25, 0.8901], ["H", "4c", 0.2601, 0.25, 0.8321], ["H", "4c", 0.482, 0.25, 0.8585], ["H", "8d", 0.1702, 0.5479, 0.4323], ["F", "4c", 0.1301, 0.25, 0.7395], ["F", "4c", 0.2521, 0.25, 0.4931]], "relaxed_in": "r²SCAN", "starting_structure": "a guess, made by putting other elements into another crystal's structure, with its cell estimated from like compounds, by learned potentials and a fit to DFT's volumes"}, "ground_state": {"method": "r²SCAN", "program": "our DFT code", "energy_above_hull_meV_per_atom": 0, "magnetic_order": "none"}, "notes_on_the_results": {"notes": ["The rest of the states lies in shells that aren't named, such as most elements' outer s, or in no orbital, as between the atoms. At the conduction-band bottom it is so large that the named shells are a poor description. Most metals' empty p shells aren't projected on, so their neighbours' counts and shares take in part of that weight."]}, "run_times": {"this_property": ["Our DFT code, r²SCAN single point with density of states (32 atoms, 72 k-points, 416-point k-mesh for the density of states): 99 s on 16 vCPUs (Intel Xeon)."]}}